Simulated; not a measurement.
{"material": "F-43m BP(110) on P-43m Cu₃NbSe₄(110)", "family": "junctions of semiconductors and insulators", "design": {"substrate": "Cu3NbSe4", "film": "BP", "fit": 1}, "method": "One abrupt interface between two stoichiometric slabs in vacuum, at 0 K, with the film strained to the substrate. Indices are on the axes of each space group's standard setting. Each crystal was relaxed beforehand in r²SCAN+rVV10 in VASP. The learned potential PET-MAD ranked its faces and endings, and with D3 chose the arrangement, and but for magnetic metals and some other magnets set the film's thinning and inner displacements and each slab's far face, which DFT holds as they are. r²SCAN+rVV10 in our DFT code (PAW, 480 eV, dipole correction) relaxed up to 6 Å on each side of the interface, and the same atoms of each slab alone, for up to three pairs of endings. The values are those of the pair with the highest work of separation less the cost of its two cuts, which is the potential's less what the bare slabs gain in DFT. Band edges are those of the unstrained bulk crystals in HSE06, plus any spin–orbit shift from r²SCAN in VASP, lined up by the atoms' potentials in each slab's middle, and followed to the interface along any field there.", "check_against_measurements": {"summary": "The valence offsets were compared with published measurements on 103 pairs, whatever face was measured, and the conduction offsets on 40, many of them derived from measured gaps. They were 0.91 and 0.93 eV off (root mean square). Half of the valence offsets were within 0.38 eV, but 19 missed by over 1 eV, and the worst by 3.9 eV. Sorted afterwards, those with a face that is said to be made neutral by a partly filled plane, or with a warning of a field, did no better than predicting no change, and those with a gap of over 6 eV were about 1.2 eV off. The work and the dipole are unchecked. About a fifth of the library was added after this comparison: most of its magnets, ordered alloys and semimetals, every crystal of over 24 atoms, and those with Pr, Nd or a noble gas.", "properties": {"valence offset": {"bar": "missed, with a mean error in a change of 0.92 eV, against a bar of 0.35 and 1.76 for predicting no change", "least_change_taken_as_resolved": "0.95 eV"}, "conduction offset": {"bar": "missed, with a mean error in a change of 0.70 eV, against a bar of 0.35 and 1.42 for predicting no change", "least_change_taken_as_resolved": "0.95 eV"}}}, "known_limit": "Our DFT code often warns that a k-mesh, which is shifted off Γ, lacks the crystal's symmetry. For 107 bulk crystals with that warning, the HSE06 gaps were within 0.1 eV of VASP's. Its effect on the slabs is untested.", "warnings": ["Nothing tests how far the two crystals would react in time, or whether this interface could be grown. Other faces, endings or oxygen contents can give very different values."], "caution": "Some of these results are doubtful; see the notes after them.", "substrate": {"formula": "Cu3NbSe4", "space_group": "P-43m", "lattice_lengths_A": [5.622, 5.622, 5.622], "face": "(110)", "cells_in_the_ending": 1, "outer_planes_before_relaxing": "CuSe, CuNbSe₂ at 2.0 Å (the cut goes through a plane of Cu₂Se₂, and leaves it partly filled, with CuSe)", "on_the_relaxed_bare_face": "each element's outermost atom lies at a depth of 0.0 Å for Se, 0.4 Å for Cu and 2.0 Å for Nb", "hse06_gap_eV": 2.15, "r2scan_rvv10_gap_without_spin_orbit_coupling_eV": 1.51, "spin_orbit_coupling_included": true, "bare_ionisation_energy_eV": 5.36, "bare_electron_affinity_eV": 3.22}, "film": {"formula": "BP", "space_group": "F-43m", "lattice_lengths_A": [4.527, 4.527, 4.527], "face": "(110)", "cells_in_the_ending": 1, "outer_planes_before_relaxing": "BP, BP at 1.6 Å", "on_the_relaxed_bare_face": "each element's outermost atom lies at a depth of 0.0 Å for P and 0.5 Å for B", "note": "The lattice lengths are the unstrained crystal's, and the bare levels the strained film's.", "hse06_gap_eV": 1.95, "r2scan_rvv10_gap_without_spin_orbit_coupling_eV": 1.38, "spin_orbit_coupling_included": false, "bare_ionisation_energy_eV": 6.21, "bare_electron_affinity_eV": 4.26}, "fit": "3 cells of BP(110) on 1 of Cu₃NbSe₄(110), with [1-1-2] along [001], in 44.7 Å² and 132 atoms; the film is strained by +1.4% and +1.4% in the plane and −0.3% along its normal", "values": {"valence_offset_eV": 0.2, "conduction_offset_eV": -0.0, "work_of_separation_J_per_m2": 0.93, "shortest_distance_across_A": 2.11, "interface_dipole_eV": 1.04, "alignment": "between types I and II, as the two conduction edges are nearly level"}, "standard_errors": {}, "definitions": {"valence_offset_eV": "The film's valence edge less the substrate's.", "conduction_offset_eV": "The film's conduction edge less the substrate's.", "work_of_separation_J_per_m2": "The energy to part the interface into two relaxed slabs, with the film still strained.", "shortest_distance_across_A": "The shortest distance between an atom of the substrate and one of the film.", "interface_dipole_eV": "How far joining raises the film's levels against the substrate's, from where a common vacuum level puts them."}, "search": ["the learned potential PET-MAD, with D3's dispersion, relaxed 32 placings, and has a work of separation of 1.02 J/m² for this one", "Cu₃NbSe₄ ends, before relaxing and in one cell of its face, in CuSe, CuNbSe₂ at 2.0 Å (the cut goes through a plane of Cu₂Se₂, and leaves it partly filled, with CuSe)", "BP ends, before relaxing and in one cell of its face, in BP, BP at 1.6 Å"], "other_endings": [], "bonding": "shortest distance across 2.11 Å (B–Se, the film's atom first); contacts within 1.17 times their covalent radii and 0.7 Å of both atoms' shortest: B–Se 2.2 per nm² at 2.11 Å, P–Cu 4.5 per nm² at 2.25–2.37 Å, B–Cu 2.2 per nm² at 2.29 Å", "structure": {"cell_A": [[5.622, 0.0, 0.0], [0.0, 7.951, 0.0], [0.0, 0.0, 60.48]], "symbols": "Se Cu Cu Nb Se Se Se Cu Cu Se Cu Nb Se Se Se Cu Cu Se Cu Nb Se Se Se Cu Cu Se Cu Nb Se Se Se Cu Cu Se Cu Nb Se Se Se Cu Cu Se Cu Nb Se Se Cu Se B P B P B P B P B P B P B P B P B P B P B P B P B P B P B P B P B P B P B P B P B P B P B P B P B P B P B P B P B P B P B P B P B P B P B P B P B P B P B P B P B P B P", "substrate_atoms": 48, "positions_from_the_learned_potential_A": [[4.3, 0.24, 7.08], [3.05, 2.12, 7.57], [0.01, 0.03, 9.09], [2.81, 7.94, 9.04], [1.38, 2.06, 9.18], [1.4, 6.0, 9.05], [4.23, 3.98, 11.06], [2.76, 5.95, 11.04], [2.85, 1.96, 11.1], [4.21, 7.91, 11.06], [0.0, 3.98, 13.06], [2.81, 3.98, 13.06], [1.4, 5.98, 13.06], [1.4, 1.98, 13.06], [4.23, 0.0, 15.03], [2.81, 1.99, 15.04], [2.81, 5.96, 15.04], [4.23, 3.98, 15.06], [0.0, 0.0, 17.03], [2.81, 0.0, 17.03], [1.4, 2.0, 17.03], [1.4, 5.95, 17.03], [4.23, 3.98, 19.01], [2.81, 5.96, 19.02], [2.81, 1.99, 19.02], [4.23, 0.0, 19.03], [0.0, 3.98, 21.01], [2.81, 3.98, 21.01], [1.4, 5.98, 21.01], [1.4, 1.98, 21.01], [4.23, 0.0, 22.98], [2.81, 1.99, 23.0], [2.81, 5.96, 23.0], [4.23, 3.98, 23.01], [0.0, 0.0, 24.98], [2.81, 0.0, 24.98], [1.4, 2.0, 24.98], [1.4, 5.95, 24.98], [4.2, 3.9, 26.92], [2.89, 5.91, 26.9], [2.75, 1.95, 27.02], [4.23, 7.94, 26.98], [0.07, 3.96, 28.79], [2.84, 3.99, 28.98], [1.4, 6.0, 28.8], [1.48, 2.01, 29.08], [2.38, 5.84, 30.96], [4.44, 4.6, 30.76], [2.4, 3.76, 52.95], [4.1, 4.54, 53.4], [5.02, 3.9, 51.71], [1.24, 4.58, 51.7], [2.21, 3.89, 50.1], [4.08, 4.56, 50.1], [5.03, 3.89, 48.51], [1.27, 4.56, 48.51], [2.21, 3.89, 46.91], [4.08, 4.56, 46.91], [5.03, 3.89, 45.32], [1.27, 4.56, 45.32], [2.21, 3.89, 43.72], [4.08, 4.56, 43.72], [5.03, 3.89, 42.13], [1.27, 4.56, 42.12], [2.21, 3.89, 40.53], [4.08, 4.56, 40.53], [5.03, 3.89, 38.93], [1.27, 4.56, 38.93], [2.22, 3.9, 37.34], [4.09, 4.56, 37.34], [5.04, 3.89, 35.74], [1.28, 4.56, 35.75], [2.25, 3.9, 34.17], [4.09, 4.56, 34.14], [5.07, 3.84, 32.6], [1.29, 4.56, 32.59], [0.52, 1.11, 52.95], [2.23, 1.89, 53.4], [3.14, 1.25, 51.71], [4.99, 1.93, 51.7], [0.34, 1.24, 50.1], [2.21, 1.91, 50.1], [3.15, 1.24, 48.51], [5.02, 1.91, 48.51], [0.34, 1.24, 46.91], [2.21, 1.91, 46.91], [3.15, 1.24, 45.32], [5.02, 1.91, 45.32], [0.34, 1.24, 43.72], [2.21, 1.91, 43.72], [3.15, 1.24, 42.13], [5.02, 1.91, 42.12], [0.34, 1.24, 40.53], [2.21, 1.91, 40.53], [3.15, 1.24, 38.93], [5.02, 1.91, 38.93], [0.34, 1.25, 37.34], [2.21, 1.91, 37.34], [3.16, 1.24, 35.75], [5.02, 1.91, 35.74], [0.33, 1.25, 34.13], [2.18, 1.94, 34.14], [3.34, 1.18, 32.86], [5.05, 1.88, 32.46], [4.27, 6.41, 52.95], [0.35, 7.2, 53.4], [1.27, 6.55, 51.71], [3.11, 7.23, 51.7], [4.09, 6.54, 50.1], [0.33, 7.21, 50.1], [1.28, 6.54, 48.51], [3.15, 7.21, 48.51], [4.09, 6.54, 46.91], [0.34, 7.21, 46.91], [1.28, 6.54, 45.32], [3.15, 7.21, 45.32], [4.09, 6.54, 43.72], [0.34, 7.21, 43.72], [1.28, 6.54, 42.13], [3.15, 7.21, 42.12], [4.09, 6.54, 40.53], [0.34, 7.21, 40.53], [1.28, 6.54, 38.93], [3.15, 7.21, 38.93], [4.09, 6.54, 37.34], [0.33, 7.22, 37.34], [1.28, 6.55, 35.76], [3.15, 7.21, 35.75], [4.09, 6.52, 34.16], [0.29, 7.25, 34.16], [1.42, 6.44, 32.9], [3.12, 7.25, 32.57]], "relaxed_positions_A": [[4.3, 0.24, 7.08], [3.05, 2.12, 7.57], [0.01, 0.03, 9.09], [2.81, 7.94, 9.04], [1.38, 2.06, 9.18], [1.4, 6.0, 9.05], [4.23, 3.98, 11.06], [2.76, 5.95, 11.04], [2.85, 1.96, 11.1], [4.21, 7.91, 11.06], [0.0, 3.98, 13.06], [2.81, 3.98, 13.06], [1.4, 5.98, 13.06], [1.4, 1.98, 13.06], [4.23, 0.0, 15.03], [2.81, 1.99, 15.04], [2.81, 5.96, 15.04], [4.23, 3.98, 15.06], [0.0, 0.0, 17.03], [2.81, 0.0, 17.03], [1.4, 2.0, 17.03], [1.4, 5.95, 17.03], [4.23, 3.98, 19.01], [2.81, 5.96, 19.02], [2.81, 1.99, 19.02], [4.23, 0.0, 19.03], [0.0, 3.98, 21.01], [2.81, 3.98, 21.01], [1.4, 5.98, 21.01], [1.4, 1.98, 21.01], [4.23, 0.0, 22.98], [2.81, 1.99, 23.0], [2.81, 5.96, 23.0], [4.23, 3.98, 23.01], [0.0, 0.0, 24.98], [2.81, 0.0, 24.98], [1.4, 2.0, 24.98], [1.4, 5.95, 24.98], [4.22, 3.92, 26.9], [2.89, 5.93, 26.91], [2.78, 1.96, 27.0], [4.24, 7.95, 26.98], [0.09, 3.99, 28.78], [2.86, 3.99, 28.96], [1.43, 6.01, 28.8], [1.48, 2.03, 29.03], [2.42, 5.85, 30.97], [4.45, 4.57, 30.76], [2.37, 3.76, 52.97], [4.08, 4.54, 53.43], [4.99, 3.9, 51.74], [1.21, 4.58, 51.72], [2.19, 3.89, 50.12], [4.06, 4.56, 50.13], [5.0, 3.89, 48.53], [1.25, 4.56, 48.53], [2.19, 3.89, 46.94], [4.06, 4.56, 46.94], [5.0, 3.89, 45.34], [1.25, 4.56, 45.34], [2.19, 3.89, 43.75], [4.06, 4.56, 43.75], [5.0, 3.89, 42.15], [1.25, 4.56, 42.15], [2.19, 3.89, 40.55], [4.06, 4.56, 40.55], [5.0, 3.89, 38.96], [1.25, 4.56, 38.96], [2.19, 3.9, 37.37], [4.06, 4.56, 37.36], [5.01, 3.89, 35.76], [1.26, 4.56, 35.77], [2.22, 3.9, 34.19], [4.07, 4.55, 34.15], [5.06, 3.83, 32.64], [1.28, 4.56, 32.6], [0.5, 1.11, 52.97], [2.2, 1.89, 53.43], [3.12, 1.25, 51.74], [4.96, 1.93, 51.72], [0.32, 1.24, 50.12], [2.18, 1.91, 50.13], [3.13, 1.24, 48.53], [5.0, 1.91, 48.53], [0.32, 1.24, 46.94], [2.18, 1.91, 46.94], [3.13, 1.24, 45.34], [5.0, 1.91, 45.34], [0.32, 1.24, 43.75], [2.18, 1.91, 43.75], [3.13, 1.24, 42.15], [5.0, 1.91, 42.15], [0.32, 1.24, 40.55], [2.18, 1.91, 40.55], [3.13, 1.24, 38.96], [5.0, 1.91, 38.96], [0.31, 1.25, 37.36], [2.18, 1.91, 37.36], [3.13, 1.23, 35.77], [5.0, 1.91, 35.76], [0.29, 1.25, 34.16], [2.15, 1.94, 34.16], [3.33, 1.17, 32.9], [5.04, 1.86, 32.45], [4.25, 6.41, 52.97], [0.33, 7.2, 53.43], [1.25, 6.55, 51.74], [3.09, 7.23, 51.72], [4.06, 6.54, 50.12], [0.31, 7.21, 50.13], [1.25, 6.54, 48.53], [3.12, 7.21, 48.53], [4.06, 6.54, 46.94], [0.31, 7.21, 46.94], [1.25, 6.54, 45.34], [3.12, 7.21, 45.34], [4.06, 6.54, 43.75], [0.31, 7.21, 43.75], [1.25, 6.54, 42.15], [3.12, 7.21, 42.15], [4.06, 6.54, 40.55], [0.31, 7.21, 40.55], [1.25, 6.54, 38.96], [3.12, 7.21, 38.96], [4.06, 6.54, 37.36], [0.31, 7.21, 37.36], [1.25, 6.54, 35.77], [3.12, 7.2, 35.77], [4.08, 6.51, 34.19], [0.26, 7.25, 34.18], [1.4, 6.43, 32.94], [3.1, 7.23, 32.61]], "largest_force_eV_per_A": 0.013}, "notes_on_the_results": {"warnings": ["Cu₃NbSe₄'s bare levels, and so the dipole, are those of its partly filled plane, and may be far from a real surface's. So may the line-up, where the crystals hardly bond."]}, "run_times": ["structure search with the learned potential PET-MAD and D3 (132 atoms): 302 s on 16 vCPUs (Intel Xeon).", "r²SCAN+rVV10 potentials and edges of a bulk crystal in our DFT code, 2 runs (2 to 8 atoms): 6 s each on 16 vCPUs (AMD EPYC, Intel Xeon).", "HSE06 band edges of a bulk crystal in our DFT code, 2 runs (2 to 8 atoms): 7 to 23 s each on 16 vCPUs (AMD EPYC, Intel Xeon).", "r²SCAN+rVV10 relaxation of a slab in our DFT code, 3 runs (48 to 132 atoms): 58 to 705 s each on 16 vCPUs (Intel Xeon).", "r²SCAN+rVV10 single point of a slab in our DFT code, 3 runs (48 to 132 atoms): 42 to 358 s each on 16 vCPUs (AMD EPYC, Intel Xeon)."]}